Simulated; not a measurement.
{"formula": "VW4Si10", "space_group": "I4/mmm", "property": "a calculation that gave no result", "of": {"calculation": "the Boltzmann equation for a metal", "settings": {"spin-orbit": true, "functional": "PBEsol"}}, "method": {"name": "An attempt at harmonic phonons and their coupling to the electrons by linear response in PBEsol, with spin–orbit coupling, and then at the Boltzmann equation", "program": "dft"}, "structure": {"cell": {"a": 3.193, "c": 38.979}, "sites": [["V", "2a", 0, 0, 0], ["W", "4e", 0, 0, 0.1998], ["W", "4e", 0, 0, 0.4004], ["Si", "4e", 0, 0, 0.0651], ["Si", "4e", 0, 0, 0.1323], ["Si", "4e", 0, 0, 0.267], ["Si", "4e", 0, 0, 0.3336], ["Si", "4e", 0, 0, 0.4684]], "relaxed_in": "r²SCAN", "starting_structure": "a guess, made by putting other elements into another crystal's structure, and relaxing or resizing it with learned potentials"}, "ground_state": {"method": "r²SCAN", "program": "dft", "energy_above_hull_meV_per_atom": 10, "magnetic_order": "none"}, "notes_on_the_results": {"notes": ["No value is given. The calculation needed more memory than a run is given here. For the linear response, the crystal was first relaxed again in PBEsol, where its volume is 0.4% smaller. The second relaxation has no spin–orbit coupling."]}, "run_times": {"this_calculation": ["PBEsol single point, 2 runs (15 atoms): 6 s (49 k-points) and 10 s (484 k-points) on 4 vCPUs.", "PBEsol relaxation (15 atoms, 225 k-points, 5 steps): 33 s on 4 vCPUs (Intel Xeon).", "PBEsol+SOC DFPT electron–phonon coupling with its ground state, Boltzmann resistivity and Eliashberg equations, out of memory (15 atoms, 200 k-points, 25-point q-mesh): 4.2 h on 60 vCPUs (AMD EPYC).", "Together these used 252 vCPU-hours."]}}